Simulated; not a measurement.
{"formula": "Zr2Ni2SnSb", "space_group": "I-42d", "property": "plasma frequency and Fermi velocity", "method": {"name": "r²SCAN", "program": "The DFT code and BoltzTraP2 26.3.1", "known_error": "In our tests on 28 metals, its plasma frequencies missed the measured ones by 13% in the median and were mostly too high, most of all in the magnets Fe and FeSn, at 1.7 and 2.6 times the measured."}, "notes": ["BoltzTraP2 interpolated the bands from 288 irreducible k-points. The sums over the Fermi surface are at 300 K, without spin–orbit coupling. The plasma frequency is Drude's, unscreened. All electrons are taken to have one mean free path λ, which isn't calculated. Correlations that make electrons heavier are left out."], "structure": {"cell": {"a": 6.109, "c": 12.228}, "sites": [["Zr", "8c", 0, 0, 0.248], ["Ni", "8d", 0.254, 0.25, 0.125], ["Sn", "4a", 0, 0, 0], ["Sb", "4b", 0, 0, 0.5]], "relaxed_in": "r²SCAN", "starting_structure": "a guess, made by putting other elements into another crystal's structure, and relaxing or resizing it with learned potentials"}, "values": {"plasma_frequency_eV": 3.39, "rms_fermi_velocity_1e5_m_per_s": 4.58, "resistivity_times_mean_free_path_1e-16_ohm_m2": 20.0, "lowest_plasma_frequency_eV": 3.31, "highest_plasma_frequency_eV": 3.43, "resistivity_times_mean_free_path_along_best_axis_1e-16_ohm_m2": 19.6, "resistivity_times_mean_free_path_along_worst_axis_1e-16_ohm_m2": 20.8}, "ground_state": {"method": "r²SCAN", "program": "dft", "energy_above_hull_meV_per_atom": 0, "magnetic_order": "none"}, "notes_on_the_results": {"notes": ["The plasma frequency is 3.43 eV in the ab plane and 3.31 along c, with a root mean square of 3.39. On their own k-mesh, these sums have 0.40 states per eV and atom at the Fermi level.", "The resistivity times λ is 19.6 × 10⁻¹⁶ Ω m² in the ab plane and 20.8 along c, with a harmonic mean of 20.0."]}, "run_times": {"this_property": ["r²SCAN single point with band energies (12 atoms, 200 k-points, bands at 46 k-points): 35 s on 4 vCPUs (AMD EPYC).", "r²SCAN single point with band energies, 4 runs (12 atoms, 200 k-points): from 17 s (bands at 100 k-points) to 44 s (bands at 320 k-points) on 16 vCPUs (AMD EPYC), summing to 2.2 min.", "BoltzTraP2, band interpolation and Boltzmann transport, 3 runs (12 atoms, 4 bands): from 3 s (46 irreducible k-points) to 3 s (288 irreducible k-points) on 4 vCPUs (AMD EPYC), summing to 9 s.", "Together these used 38 vCPU-minutes."]}}